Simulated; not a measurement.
{"formula": "CrRh3Zn2", "space_group": "Cmmm", "property": "altermagnetism and spin splitting", "method": {"name": "r²SCAN", "program": "dft", "known_error": "Its classing of a given order agreed with a second analysis for all 137 antiferromagnets in our tests, so it is as sure as the calculated order and structure."}, "notes": ["The remaining notes are on the crystal's structure and ground state.", "r²SCAN can give a metal moments that are too large, or that the real one lacks, and can choose the wrong order."], "structure": {"cell": {"a": 4.219, "b": 12.65, "c": 5.997}, "sites": [["Cr", "4i", 0, 0.1648, 0], ["Rh", "4k", 0, 0, 0.2494], ["Rh", "8n", 0, 0.3321, 0.2475], ["Zn", "2b", 0.5, 0, 0], ["Zn", "2c", 0.5, 0, 0.5], ["Zn", "4j", 0, 0.167, 0.5]], "relaxed_in": "r²SCAN", "starting_structure": "a guess, made by putting other elements into another crystal's structure, and relaxing or resizing it with learned potentials"}, "values": {"is_altermagnet": false, "largest_spin_moment_within_a_sphere_μB": 2.52}, "ground_state": {"method": "r²SCAN", "program": "dft", "energy_above_hull_meV_per_atom": 0, "magnetic_order": "antiferromagnetic"}, "notes_on_the_results": {"notes": ["In the calculated order, spins are opposed in all of the Cr–Cr pairs at 3.02 Å and in all at 4.17 Å. The real crystal's pattern can be another.", "It isn't an altermagnet, since an inversion takes one spin's atoms to the other's, which makes the two spins' bands the same at every k-point. None of the orders that were searched is one."]}}